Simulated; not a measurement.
{"material": "P4₂/mnm MoO₂(100) on C2/c CaGa₄O₇(100)", "family": "metals on semiconductors and insulators", "design": {"substrate": "CaGa4O7", "film": "MoO2 P4_2/mnm", "fit": 1}, "method": "One abrupt interface between two stoichiometric slabs in vacuum, at 0 K, with the film strained to the substrate. Indices are on the axes of each space group's standard setting. Each crystal was relaxed beforehand in r²SCAN+rVV10 in VASP. The learned potential PET-MAD ranked its faces and endings, and with D3 chose the arrangement, and but for magnetic metals and some other magnets set the film's thinning and inner displacements and each slab's far face, which DFT holds as they are. r²SCAN+rVV10 in our DFT code (PAW, 480 eV, dipole correction) relaxed up to 6 Å on each side of the interface, and the same atoms of each slab alone, for up to three pairs of endings. The values are those of the pair with the highest work of separation less the cost of its two cuts, which is the potential's less what the bare slabs gain in DFT. Band edges are those of the unstrained bulk crystals in HSE06, plus any spin–orbit shift from r²SCAN in VASP, lined up by the atoms' potentials in each slab's middle, and followed to the interface along any field there.", "check_against_measurements": {"summary": "The barriers were compared with published measurements on 249 pairs, whatever face was measured and with a pair's two barriers related by its measured gap, and were 0.45 eV off for electrons and 0.53 for holes (root mean square), with the largest misses on wide gaps. Their differences between two substrates under one metal beat predicting none, though for electrons only narrowly without the gaps of over 5 eV, but those between two metals on one substrate didn't: they were 0.44 eV off against 0.38, though 70% of those measured at 0.2 eV or more had the right sign. The works were compared with those of 62 pairs, mostly from liquid drops on ceramics or glass and then raised by 28% (the median by which the solid metals' calculated surface energies exceed their liquids' measured surface tensions), and were 0.76 J/m² too high on average, most of all on nitrides, SiC and diamond, and their differences were worse than predicting none (1.04 against 0.54 J/m²). The dipole is unchecked. Where two metals' barriers were calculated to differ by 0.65 eV or more, the measured difference was typically a third of that, so a ranking of metals is the calculation's, and may not hold in real contacts. The 25 electron barriers that were calculated at 0.6 eV or less, with 1.5 eV or more for holes, were 0.5 eV too low on average. About a fifth of the library was added after this comparison: most of its magnets, ordered alloys and semimetals, every crystal of over 24 atoms, and those with Pr, Nd or a noble gas. Eleven electron barriers with those metals, seven of them Cr's, were then 0.77 eV off, or 0.43 without Cr on BN, which was 2.2 eV too low. Three more were stopped unfinished.", "properties": {"electron barrier": {"bar": "missed, with an error in a change of substrate of 0.63 eV, against a bar of 0.40 and 1.31 for predicting no change", "least_change_taken_as_resolved": "0.65 eV"}, "hole barrier": {"bar": "missed, with an error in a change of substrate of 0.80 eV, against a bar of 0.40 and 1.71 for predicting no change", "least_change_taken_as_resolved": "0.8 eV"}}, "failed": {"a barrier's change between two metals on one substrate": "an error of 0.44 eV, against a bar of 0.40 and 0.38 for predicting no change", "work of separation": "an error in a change of 1.04 J/m², against a bar of 0.45 and 0.54 for predicting no change"}}, "known_limit": "Against measurements of liquid metals on crystals with a gap, this method's works of separation did worse than predicting no change. They are those of ideal, clean faces, and can be many times the measured ones, above all on diamond, SiC and nitrides.", "warnings": ["MoO₂ is taken to have no magnetic order, and so has no spin here, whether or not r²SCAN would give it a moment.", "Nothing tests how far the two crystals would react in time, or whether this interface could be grown. Other faces, endings or oxygen contents can give very different values."], "caution": "Some of these results are doubtful; see the notes after them.", "substrate": {"formula": "CaGa4O7", "space_group": "C2/c", "lattice_lengths_A": [13.099, 9.117, 5.619], "face": "(100)", "cells_in_the_ending": 1, "outer_planes_before_relaxing": "O₂, Ga₂ at 0.4 Å, Ga₂O₄ at 1.0 Å, Ca₂O₂ at 2.4 Å", "on_the_relaxed_bare_face": "each element's outermost atom lies at a depth of 0.0 Å for O, 0.7 Å for Ga and 2.3 Å for Ca", "hse06_gap_eV": 4.48, "r2scan_rvv10_gap_without_spin_orbit_coupling_eV": 3.27, "spin_orbit_coupling_included": true, "bare_ionisation_energy_eV": 8.28, "bare_electron_affinity_eV": 3.8}, "film": {"formula": "MoO2", "space_group": "P4_2/mnm", "lattice_lengths_A": [4.912, 4.912, 2.706], "face": "(100)", "cells_in_the_ending": 1, "outer_planes_before_relaxing": "O, Mo at 1.1 Å, O at 2.1 Å, O at 2.5 Å", "on_the_relaxed_bare_face": "each element's outermost atom lies at a depth of 0.0 Å for O and 1.3 Å for Mo", "note": "The lattice lengths are the unstrained crystal's, and the bare levels the strained film's.", "bare_work_function_eV": 6.28}, "fit": "4 cells of MoO₂(100) on 1 of CaGa₄O₇(100), with [01-1] along [001], in 51.2 Å² and 132 atoms; the film is strained by +1.1% and −4.7% in the plane and +2.1% along its normal", "values": {"electron_barrier_eV": 0.91, "hole_barrier_eV": 3.57, "work_of_separation_J_per_m2": 1.83, "shortest_distance_across_A": 1.83, "interface_dipole_eV": 1.57}, "standard_errors": {}, "definitions": {"electron_barrier_eV": "The substrate's conduction edge less the Fermi level.", "hole_barrier_eV": "The Fermi level less the substrate's valence edge.", "work_of_separation_J_per_m2": "The energy to part the interface into two relaxed slabs, with the film still strained.", "shortest_distance_across_A": "The shortest distance between an atom of the substrate and one of the film.", "interface_dipole_eV": "How far joining raises the film's levels against the substrate's, from where a common vacuum level puts them."}, "search": ["the learned potential PET-MAD, with D3's dispersion, relaxed 64 placings of 3 pairs of endings, and has a work of separation of 1.61 J/m² for this one", "CaGa₄O₇ ends, before relaxing and in one cell of its face, in O₂, Ga₂ at 0.4 Å, Ga₂O₄ at 1.0 Å, Ca₂O₂ at 2.4 Å", "MoO₂ ends, before relaxing and in one cell of its face, in O, Mo at 1.1 Å, O at 2.1 Å, O at 2.5 Å"], "other_endings": ["in the same DFT with CaGa₄O₇ ending in CaO, Ga₂O₄ at 1.5 Å, Ga₂ at 2.0 Å, O₂ at 2.4 Å (the cut goes through a plane of Ca₂O₂, and leaves it partly filled, with CaO), which ranks 0.40 J/m² behind: electron barrier 1.54 eV, hole barrier 2.95 eV, dipole +1.90 eV and work of separation 1.27 J/m², with a bare ionisation energy of 7.33 eV for CaGa₄O₇ and O–Ga nearest across (its joined cell's furthest atom, of O, moved 0.86 Å)", "in the same DFT with CaGa₄O₇ ending in Ca₂O₂, Ga₂O₄ at 1.5 Å, Ga₂ at 2.0 Å, O₂ at 2.4 Å, which ranks 1.03 J/m² behind: electron barrier 0.43 eV, hole barrier 4.05 eV, dipole +4.11 eV and work of separation 0.84 J/m², with a bare ionisation energy of 6.23 eV for CaGa₄O₇ and Mo–O nearest across (its joined cell's furthest atom, of O, moved 1.36 Å; less sure, for charge in r²SCAN's own bands, a rearranged joined cell and the start of a reaction or of mixing)"], "bonding": "shortest distance across 1.83 Å (O–Ga, the film's atom first); contacts within 1.17 times their covalent radii and 0.7 Å of both atoms' shortest: O–Ga 7.8 per nm² at 1.83–1.97 Å, Mo–O 3.9 per nm² at 1.85 Å", "structure": {"cell_A": [[5.619, 0.0, 0.0], [0.0, 9.117, 0.0], [0.0, 0.0, 44.8]], "symbols": "O O Ga Ga Ga Ga O O O O Ca Ca O O O O O O Ga Ga Ga Ga O O O O Ga Ga Ga Ga O O O O Ca Ca O O O O O O Ga Ga Ga Ga O O O O Ga Ga Ga Ga O O O O Ca Ca O O O O O O Ga Ga Ga Ga O O O Mo O O Mo O O Mo O O Mo O O Mo O O Mo O O Mo O O Mo O O Mo O O Mo O O Mo O O Mo O O Mo O O Mo O O Mo O O Mo O O Mo O O Mo O O Mo O O Mo O", "substrate_atoms": 72, "positions_from_the_learned_potential_A": [[2.09, 5.29, 7.18], [4.9, 3.83, 7.18], [0.72, 8.23, 7.88], [3.53, 0.88, 7.88], [0.45, 5.01, 7.85], [3.26, 4.1, 7.85], [2.48, 8.51, 8.0], [5.29, 0.6, 8.0], [5.39, 6.77, 8.05], [2.58, 2.34, 8.06], [0.81, 2.08, 9.52], [3.62, 7.04, 9.52], [0.5, 4.29, 9.61], [3.31, 4.82, 9.61], [4.61, 2.23, 10.89], [1.8, 6.89, 10.89], [2.04, 0.62, 10.9], [4.85, 8.5, 10.9], [4.15, 3.98, 10.99], [1.34, 5.13, 10.99], [3.77, 0.75, 11.52], [0.96, 8.36, 11.52], [2.46, 3.98, 11.94], [5.26, 5.14, 11.94], [3.73, 0.58, 13.4], [0.93, 8.54, 13.4], [2.35, 3.78, 13.81], [5.16, 5.34, 13.81], [2.08, 0.57, 14.3], [4.89, 8.54, 14.3], [4.07, 3.96, 14.39], [1.26, 5.16, 14.39], [1.49, 2.28, 14.39], [4.3, 6.84, 14.39], [2.53, 6.43, 15.83], [5.34, 2.69, 15.83], [2.53, 8.78, 15.83], [5.34, 0.34, 15.83], [0.76, 6.84, 17.27], [3.57, 2.28, 17.27], [3.8, 5.16, 17.28], [0.99, 3.96, 17.28], [0.17, 8.54, 17.36], [2.98, 0.57, 17.36], [5.53, 5.34, 17.86], [2.72, 3.78, 17.86], [4.14, 8.54, 18.27], [1.33, 0.58, 18.27], [5.54, 5.23, 19.84], [2.64, 3.99, 19.81], [3.96, 8.42, 20.1], [1.15, 0.9, 20.06], [3.83, 5.21, 20.6], [1.02, 3.94, 20.78], [0.06, 8.67, 20.68], [2.91, 0.74, 20.52], [3.1, 6.85, 20.44], [0.17, 2.39, 20.45], [4.04, 2.09, 21.91], [1.25, 7.08, 21.69], [3.83, 4.43, 22.31], [0.98, 4.79, 22.49], [1.94, 2.37, 22.73], [4.97, 7.04, 22.88], [5.08, 0.77, 23.44], [2.36, 8.54, 22.95], [2.13, 3.86, 23.84], [5.0, 5.33, 23.43], [1.28, 0.82, 23.39], [4.05, 8.39, 23.64], [3.66, 3.1, 24.8], [2.39, 5.53, 24.71], [3.87, 4.78, 37.62], [4.76, 3.76, 36.28], [0.86, 3.23, 35.43], [3.61, 3.17, 34.94], [1.98, 3.76, 33.81], [1.74, 2.06, 32.8], [3.14, 4.36, 32.42], [4.76, 3.76, 31.33], [0.79, 3.2, 30.27], [3.57, 3.16, 29.82], [1.9, 3.91, 28.82], [1.78, 2.14, 27.82], [3.17, 4.41, 27.23], [4.75, 3.59, 26.15], [0.83, 3.12, 25.19], [2.47, 7.06, 37.62], [3.35, 6.04, 36.28], [5.08, 5.5, 35.43], [2.21, 5.45, 34.94], [0.57, 6.04, 33.81], [0.33, 4.34, 32.8], [1.73, 6.64, 32.42], [3.36, 6.04, 31.33], [5.01, 5.44, 30.29], [2.22, 5.5, 29.88], [0.55, 5.92, 28.82], [0.27, 4.3, 27.72], [1.64, 6.56, 27.3], [3.27, 6.14, 26.21], [4.99, 5.4, 25.28], [1.06, 0.22, 37.62], [1.95, 8.32, 36.28], [3.67, 7.78, 35.43], [0.8, 7.73, 34.94], [4.79, 8.32, 33.81], [4.55, 6.62, 32.8], [0.33, 8.92, 32.42], [1.95, 8.32, 31.33], [3.61, 7.76, 30.31], [0.76, 7.71, 29.81], [4.7, 8.39, 28.85], [4.53, 6.67, 27.81], [0.3, 8.95, 27.27], [2.05, 8.23, 26.46], [3.72, 7.94, 25.42], [5.28, 2.5, 37.62], [0.54, 1.48, 36.28], [2.27, 0.95, 35.43], [5.02, 0.89, 34.94], [3.38, 1.48, 33.81], [3.14, 8.9, 32.8], [4.54, 2.08, 32.42], [0.55, 1.48, 31.33], [2.21, 0.89, 30.3], [5.05, 0.92, 29.9], [3.44, 1.38, 28.9], [3.06, 8.85, 27.83], [4.49, 2.0, 27.34], [0.59, 1.65, 26.5], [1.66, 0.62, 25.24]], "relaxed_positions_A": [[2.09, 5.29, 7.18], [4.9, 3.83, 7.18], [0.72, 8.23, 7.88], [3.53, 0.88, 7.88], [0.45, 5.01, 7.85], [3.26, 4.1, 7.85], [2.48, 8.51, 8.0], [5.29, 0.6, 8.0], [5.39, 6.77, 8.05], [2.58, 2.34, 8.06], [0.81, 2.08, 9.52], [3.62, 7.04, 9.52], [0.5, 4.29, 9.61], [3.31, 4.82, 9.61], [4.61, 2.23, 10.89], [1.8, 6.89, 10.89], [2.04, 0.62, 10.9], [4.85, 8.5, 10.9], [4.15, 3.98, 10.99], [1.34, 5.13, 10.99], [3.77, 0.75, 11.52], [0.96, 8.36, 11.52], [2.46, 3.98, 11.94], [5.26, 5.14, 11.94], [3.73, 0.58, 13.4], [0.93, 8.54, 13.4], [2.35, 3.78, 13.81], [5.16, 5.34, 13.81], [2.08, 0.57, 14.3], [4.89, 8.54, 14.3], [4.07, 3.96, 14.39], [1.26, 5.16, 14.39], [1.49, 2.28, 14.39], [4.3, 6.84, 14.39], [2.53, 6.43, 15.83], [5.34, 2.69, 15.83], [2.53, 8.78, 15.83], [5.34, 0.34, 15.83], [0.76, 6.84, 17.27], [3.57, 2.28, 17.27], [3.8, 5.16, 17.28], [0.99, 3.96, 17.28], [0.17, 8.54, 17.36], [2.98, 0.57, 17.36], [5.53, 5.34, 17.86], [2.72, 3.78, 17.86], [4.14, 8.54, 18.27], [1.33, 0.58, 18.27], [5.53, 5.23, 19.8], [2.61, 4.02, 19.77], [3.98, 8.46, 20.11], [1.17, 0.93, 20.08], [3.83, 5.22, 20.56], [1.01, 3.93, 20.75], [0.07, 8.72, 20.73], [2.94, 0.8, 20.51], [3.13, 6.87, 20.42], [0.14, 2.4, 20.43], [4.1, 2.07, 22.03], [1.29, 7.08, 21.68], [3.85, 4.42, 22.24], [0.98, 4.79, 22.43], [1.91, 2.36, 22.65], [5.01, 7.03, 22.86], [5.18, 0.74, 23.68], [2.45, 8.54, 22.91], [2.09, 3.83, 23.81], [5.0, 5.31, 23.38], [1.38, 0.82, 23.43], [4.11, 8.36, 23.67], [3.63, 3.06, 24.66], [2.27, 5.54, 24.63], [3.79, 4.74, 37.5], [4.68, 3.72, 36.16], [0.78, 3.18, 35.32], [3.53, 3.13, 34.83], [1.9, 3.72, 33.69], [1.66, 2.01, 32.68], [3.06, 4.31, 32.3], [4.69, 3.72, 31.21], [0.7, 3.16, 30.18], [3.48, 3.12, 29.72], [1.82, 3.84, 28.68], [1.61, 2.07, 27.7], [3.06, 4.35, 27.15], [4.69, 3.55, 26.09], [0.75, 3.12, 25.08], [2.39, 7.02, 37.5], [3.27, 6.0, 36.16], [5.0, 5.46, 35.32], [2.13, 5.41, 34.83], [0.5, 5.99, 33.69], [0.25, 4.29, 32.68], [1.65, 6.59, 32.3], [3.28, 6.0, 31.21], [4.94, 5.4, 30.2], [2.14, 5.44, 29.79], [0.5, 5.86, 28.71], [0.17, 4.25, 27.64], [1.56, 6.5, 27.22], [3.2, 6.09, 26.14], [4.91, 5.38, 25.21], [0.98, 0.18, 37.5], [1.87, 8.28, 36.16], [3.59, 7.74, 35.32], [0.72, 7.69, 34.83], [4.71, 8.27, 33.69], [4.47, 6.57, 32.68], [0.25, 8.87, 32.3], [1.88, 8.28, 31.21], [3.53, 7.72, 30.22], [0.69, 7.67, 29.7], [4.64, 8.35, 28.71], [4.45, 6.62, 27.78], [0.21, 8.9, 27.14], [2.0, 8.16, 26.34], [3.73, 7.85, 25.39], [5.2, 2.46, 37.5], [0.46, 1.44, 36.16], [2.19, 0.9, 35.32], [4.94, 0.85, 34.83], [3.3, 1.44, 33.69], [3.06, 8.85, 32.68], [4.46, 2.04, 32.3], [0.47, 1.44, 31.21], [2.12, 0.85, 30.19], [4.95, 0.88, 29.78], [3.34, 1.34, 28.75], [2.95, 8.78, 27.76], [4.38, 1.97, 27.24], [0.46, 1.59, 26.31], [1.88, 0.69, 25.23]], "largest_force_eV_per_A": 0.069}, "notes_on_the_results": {"warnings": ["The slab of CaGa₄O₇ carries a field, by which its levels are put 0.20 eV lower at the interface than in its middle. The values are less sure for that.", "The joined cell has rearranged, moving an atom of O in CaGa₄O₇ by 2.4 Å, and another search could end elsewhere.", "The crystals have begun to react or mix, and the values include that. These atoms have lost at least half of their shortest bonds to their own crystal, and are bonded to the other: 2 O of CaGa₄O₇ (from Ga to Mo)."]}, "run_times": ["structure search with the learned potential PET-MAD and D3 (132 atoms): 477 s on 16 vCPUs (AMD EPYC).", "r²SCAN+rVV10 potentials and edges of a bulk crystal in our DFT code (24 atoms): 10 s on 16 vCPUs (AMD EPYC).", "HSE06 band edges of a bulk crystal in our DFT code (24 atoms): 11 s on 60 vCPUs (AMD EPYC).", "r²SCAN+rVV10 relaxation of a slab in our DFT code, 7 runs (60 to 132 atoms): 55 to 1,062 s each on 16 vCPUs (AMD EPYC, Intel Xeon).", "r²SCAN+rVV10 single point of a slab in our DFT code, 7 runs (60 to 132 atoms): 41 to 340 s each on 16 vCPUs (AMD EPYC, Intel Xeon)."]}